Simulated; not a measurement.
{"series": "Adsorption of W(CO)6 on layered materials", "what_changes": "the material", "about": "These values are gathered from the members' own records, and the series may have further members that aren't given here. A pair of members is compared in the methods that have both. The methods disagree on it if two put it in opposite orders, each by more than any stated margin, and it's otherwise too close to tell if one is within that margin. Signs are counted likewise. A percentage is null where the mean size is within the margin. Agreement between methods doesn't show that they're right.", "quantities": [{"quantity": "adsorption energy, in eV", "methods_and_checks": ["Plane-wave PAW DFT, with one adsorbate in a periodic slab's cell. A learned potential proposed the poses, r²SCAN+rVV10 relaxed the best, and the other functionals took its lowest structure, which they relaxed again on metals and left as it was elsewhere, so another form may be lower in them. Each value is for the lowest structure found in which the adsorbate stays whole, counted from the clean slab and the free adsorbate, and is negative for binding. A member that reacted in every start, or in effect in its lowest structure, is missing. Reactions weren't searched for and no barrier was calculated, so a member with no remark on a lower product may be only metastable too. Members can also differ in their cell, as each one's coverage shows, and unlike surfaces in their slab's thickness and in how fully they're ended."], "members": [{"member": "a free sheet of graphene", "note": "0.8 per nm²; no bond to the surface; its class is unchecked against measurements", "r²SCAN+rVV10": -0.41, "rev-vdW-DF2": -0.36, "RPBE-D3": -0.39}, {"member": "a free monolayer of h-BN", "note": "0.7 per nm²; no bond to the surface; its class is unchecked against measurements", "r²SCAN+rVV10": -0.39, "rev-vdW-DF2": -0.33, "RPBE-D3": -0.36, "HSE06-D3": -0.44, "ωB97M-V": -0.44}, {"member": "a free monolayer of MoS₂", "note": "0.7 per nm²; no bond to the surface; its class is unchecked against measurements", "r²SCAN+rVV10": -0.37, "rev-vdW-DF2": -0.33, "RPBE-D3": -0.43, "HSE06-D3": -0.6, "ωB97M-V": -0.45}, {"member": "a free monolayer of WS₂", "note": "0.7 per nm²; no bond to the surface; its class is unchecked against measurements", "r²SCAN+rVV10": -0.37, "rev-vdW-DF2": -0.33, "RPBE-D3": -0.45, "HSE06-D3": -0.63, "ωB97M-V": -0.45}, {"member": "a free monolayer of WSe₂", "note": "0.7 per nm²; no bond to the surface; its class is unchecked against measurements", "r²SCAN+rVV10": -0.37, "rev-vdW-DF2": -0.32, "RPBE-D3": -0.46, "HSE06-D3": -0.65, "ωB97M-V": -0.44}], "agreement": {"margin": 0.05, "all methods": {"on_each_member's_sign": {"agree": 5, "disagree": 0}, "on_each_pair's_order": {"agree": 0, "disagree": 0, "too_close_to_tell": 10}}, "rev-vdW-DF2 against r²SCAN+rVV10": {"on_each_member's_sign": {"agree": 5, "disagree": 0}, "on_each_pair's_order": {"agree": 0, "disagree": 0, "too_close_to_tell": 10}, "mean_difference": 0.048, "mean_absolute_difference_as_percent_of_the_mean_size": 12.6, "mean_absolute_difference_in_changes_between_members_as_percent_of_their_mean_size": null}, "RPBE-D3 against r²SCAN+rVV10": {"on_each_member's_sign": {"agree": 5, "disagree": 0}, "on_each_pair's_order": {"agree": 0, "disagree": 0, "too_close_to_tell": 10}, "mean_difference": -0.036, "mean_absolute_difference_as_percent_of_the_mean_size": 14.7, "mean_absolute_difference_in_changes_between_members_as_percent_of_their_mean_size": null}, "HSE06-D3 against r²SCAN+rVV10": {"on_each_member's_sign": {"agree": 4, "disagree": 0}, "on_each_pair's_order": {"agree": 0, "disagree": 0, "too_close_to_tell": 6}, "mean_difference": -0.205, "mean_absolute_difference_as_percent_of_the_mean_size": 54.7, "mean_absolute_difference_in_changes_between_members_as_percent_of_their_mean_size": null}, "ωB97M-V against r²SCAN+rVV10": {"on_each_member's_sign": {"agree": 4, "disagree": 0}, "on_each_pair's_order": {"agree": 0, "disagree": 0, "too_close_to_tell": 6}, "mean_difference": -0.07, "mean_absolute_difference_as_percent_of_the_mean_size": 18.7, "mean_absolute_difference_in_changes_between_members_as_percent_of_their_mean_size": null}}}]}